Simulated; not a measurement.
{"property": "ideal tensile strength", "host": "ZnSe", "host_structure": "zinc-blende", "load": "tension along [1 1 1]", "series": ["Ideal strengths of zinc-blende ZnSe", "The ideal strength of zinc-blende crystals in tension along [1 1 1]"], "definition": "The crystal is stretched along [1 1 1], which is z, with its atoms and the other five stresses relaxed. The x axis is along [1 -1 0]. The ideal strength is the first peak of the true stress against the engineering strain, along a path that keeps the cell's periodicity and the symmetry that the load leaves. It is an upper bound for a crystal with no defects, and real ones usually fail far below it.", "method": "r²SCAN, PBEsol and RPBE each relaxed the crystal and followed its own path, in VASP 6.6.1 (a patched build), in a cell of 2 atoms with 5,832 k-points and Gaussian smearing of 0.1 eV. All values are from plane waves to 600 eV and the PAW datasets Zn_GW and Se_GW. Stresses were corrected for the basis's Pulay stress. An optimiser of ours relaxed whatever the load's symmetry leaves free, until what was left should change the stress by about 1% or 0.02 GPa, though a point, even the peak, can be some 6% high where the crystal is about to give way. The highest point was then nudged, within that symmetry, and relaxed again more tightly. A fall of under 2% or 0.03 GPa isn't counted as a peak. The peak is the highest calculated point, so its strain can be off by half a step, and its stress can be about 2% low. HSE06 is a single point at r²SCAN's peak, on 125 k-points. Its stress is the slope of its energy along that path, with r²SCAN's change to the finer mesh added, so it only estimates its own peak. The runs had no spin. r²SCAN's path was tested near its highest stress, and further back if it was unstable there. The test took the phonons by finite displacements (Phonopy), at the 16 wavevectors of a supercell of 32 atoms with 54 k-points, and long waves in every direction from the elastic constants under that stress. It misses instabilities at other wavevectors, and any that has healed by that strain. Wavevectors are in the conventional cell's reciprocal vectors. Gaps are those on the k-mesh. There is no spin–orbit coupling, zero-point motion or temperature.", "known_errors": "On the cases calculated so far, the main method missed its check against published measurements, most of them taken from abstracts or at second hand: the limit in tension should be at least the strength of the best whiskers, nanowires and sheets, and was 2.4 times that at the median of 31 axes. But it was over 10% below in 5, mostly fcc metals along [1 1 0], whose measurements are themselves doubtful. Over all, the order was right in 84% of the pairs whose measurements differ by over 30%. In a sample of cases, a finer k-mesh with less smearing moved most peaks by under 1%, but several metals' by up to 7%. Where a curve pauses, the mesh can also decide whether that pause counts as the first peak, and so change the value severalfold. Single points in a second code, our DFT code, on the same structures gave most peak stresses within 2%, and all over 1 GPa within 6%. Where PBEsol's peak was estimated in the same way as HSE06's, as a test, it missed that functional's own by 1% at the median, but by over 10% in a few cases.", "peak_stress_GPa": {"r2SCAN": 10.3, "PBEsol": 10.6, "RPBE": 6.75, "HSE06": 9.6}, "agreement": "The methods span 3.85 GPa, or 41% of their mean size.", "strain_at_the_peak_percent": {"r2SCAN": 13.6, "PBEsol": 15.0, "RPBE": 11.2}, "how_the_path_ends": {"r2SCAN, PBEsol and RPBE": "The stress passes through a smooth peak."}, "earlier_instability": "In r²SCAN no tested phonon or long wave is clearly unstable at a strain of 12.5%, where the stress is 98% of its highest.", "peak_stress_over_modulus_under_this_load_r2SCAN": 0.101, "unstrained_crystal": {"space_group": "F-43m (216)", "conventional_cell_to_which_the_indices_refer": {"r2SCAN": {"a_ang": 5.668}, "PBEsol": {"a_ang": 5.637}, "RPBE": {"a_ang": 5.811}}, "modulus_under_this_load_from_the_elastic_constants_r2SCAN_GPa": 102, "the_same_from_a_parabola_through_the_path's_first_three_points_r2SCAN_GPa": 103, "structure_r2SCAN": {"cell_ang": [[-2.004, -1.157, 3.272], [2.004, -1.157, 3.272], [0.0, 2.314, 3.272]], "atoms_ang": ["Zn 0.000 0.000 0.000", "Se 0.000 0.000 2.454"]}}, "path_r2SCAN": {"columns": ["strain_percent", "stress_GPa", "energy_meV_per_atom", "volume_change_percent", "strain_along_x_percent", "strain_along_y_percent", "the_Zn–Se_bond_that_stretches_most_ang", "gap_eV"], "rows": ["0.0 | -0.01 | 0.0 | 0.0 | 0.0 | 0.0 | 2.454 | 1.85", "1.0 | 1.02 | 0.8 | 0.5 | -0.2 | -0.2 | 2.466 | 1.8", "2.5 | 2.54 | 4.7 | 1.4 | -0.6 | -0.6 | 2.484 | 1.71", "5.0 | 4.98 | 18.0 | 2.8 | -1.0 | -1.0 | 2.522 | 1.55", "7.5 | 7.17 | 39.3 | 4.3 | -1.5 | -1.5 | 2.567 | 1.37", "10.0 | 9.01 | 67.5 | 6.1 | -1.8 | -1.8 | 2.624 | 1.2", "12.5 | 10.1 | 100.5 | 8.1 | -2.0 | -2.0 | 2.707 | 1.09", "13.6 | 10.3 | 115.9 | 9.2 | -2.0 | -2.0 | 2.754 | 1.07", "15.0 | 10.1 | 135.5 | 10.7 | -1.9 | -1.9 | 2.827 | 1.1", "17.5 | 8.68 | 167.9 | 13.9 | -1.5 | -1.5 | 2.984 | 1.27"]}, "tests_of_stability_r2SCAN": {"columns": ["strain_percent", "lowest_phonon", "stiffness_of_the_softest_long_wave_GPa"], "rows": ["12.5 | 1.61 THz at q = (0, 0.5, -0.5) | 12.8"]}, "path_PBEsol_strain_percent_and_stress_GPa": "0.0 0.0; 1.0 0.98; 2.5 2.46; 5.0 4.84; 7.5 7.04; 10.0 8.92; 12.5 10.2; 13.8 10.6; 15.0 10.6; 16.2 10.4; 17.5 9.86", "path_RPBE_strain_percent_and_stress_GPa": "0.0 0.02; 1.0 0.86; 2.5 2.08; 5.0 3.99; 7.5 5.56; 10.0 6.6; 11.2 6.75; 12.5 6.68; 15.0 5.68", "at_the_highest_stress_r2SCAN": {"space_group": "R3m (160)", "stresses_xx_yy_zz_yz_xz_xy_GPa_tension_positive": [0.0, 0.0, 10.3, 0.0, 0.0, 0.0], "bonds_in_the_cell_with_their_lengths_unstrained_and_here_ang": ["1 Zn–Se: 2.45 to 2.75", "3 Zn–Se: 2.45 to 2.46"], "structure": {"cell_ang": [[-1.965, -1.134, 3.717], [1.965, -1.134, 3.717], [0.0, 2.268, 3.717]], "atoms_ang": ["Zn 0.000 0.000 0.017", "Se 0.000 0.000 2.771"]}}, "gaps_there_on_HSE06's_mesh_eV": {"HSE06": 1.57, "r2SCAN": 1.07}, "run_times": ["r²SCAN relaxation of the crystal, in VASP (2 atoms): 161 s on 16 vCPUs (AMD EPYC).", "r²SCAN relaxations along the path, in VASP, 2 runs (2 atoms): 214 to 1,242 s each on 16 vCPUs (Intel Xeon).", "HSE06 single point at the peak, in VASP (2 atoms): 158 s on 32 vCPUs (Intel Xeon).", "r²SCAN single point at the peak, in VASP (2 atoms): 19 s on 16 vCPUs (Intel Xeon).", "r²SCAN phonons and stiffness of the unstrained crystal, in VASP (32 atoms): 2,553 s on 32 vCPUs (AMD EPYC).", "r²SCAN phonons and stiffness of the strained crystal, in VASP (32 atoms): 3,856 s on 32 vCPUs (AMD EPYC).", "PBEsol relaxation of the crystal, in VASP (2 atoms): 54 s on 16 vCPUs (AMD EPYC).", "PBEsol relaxations along the path, in VASP (2 atoms): 375 s on 16 vCPUs (Intel Xeon).", "RPBE relaxation of the crystal, in VASP (2 atoms): 46 s on 16 vCPUs (Intel Xeon).", "RPBE relaxations along the path, in VASP (2 atoms): 452 s on 16 vCPUs (Intel Xeon)."]}